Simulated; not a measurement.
{"series": "Diffusion of Sb along grain boundaries of Ru (hcp)", "what_changes": "the boundary", "about": "These values are gathered from the members' own records, and the series may have further members that aren't given here. A pair of members is compared in the methods that have both. The methods disagree on it if two put it in opposite orders, each by more than any stated margin, and it's otherwise too close to tell if one is within that margin. Signs are counted likewise. A percentage is null where the mean size is within the margin. Agreement between methods doesn't show that they're right.", "quantities": [{"quantity": "activation energy in the easiest direction, in eV", "methods_and_checks": ["r²SCAN forms and saddles in the DFT code, from a learned potential's search, with the other methods as single points on those structures, scaled to their own lattices. They're at 0 K, with one defect in a small periodic cell. Each activation energy counts from the lowest state in its own cell, so a boundary that binds the mover can have a higher one than the crystal and still carry more. H, B, C, N and O were made to travel only as interstitials. This sort missed its lab check, of activation energies in metals. Differences between guests in one metal were off by 0.41 eV, or 148% of their measured size. Differences between metals' self-diffusion were off by 0.50 eV, or 54% of their measured size. Most guests' measurements are of the triple product, which includes segregation, and were compared with the route's top over the guest in the perfect crystal. The median of three of our higher-energy boundaries stood for a polycrystal. Each was taken in its easiest direction, though a real polycrystal needs the harder ones too."], "members": [{"member": "(10-11)[1-210] symmetric tilt boundary", "r²SCAN": 3.5, "PBEsol": 3.72, "RPBE": 3.25}, {"member": "(11-22)[1-100] symmetric tilt boundary", "r²SCAN": 3.55, "PBEsol": 3.76, "RPBE": 3.29}, {"member": "(10-12)[1-210] symmetric tilt boundary", "r²SCAN": 3.44, "PBEsol": 3.67, "RPBE": 3.21}, {"member": "(11-21)[1-100] symmetric tilt boundary", "r²SCAN": 3.13, "PBEsol": 3.36, "RPBE": 2.92}, {"member": "Σ7 (21-30)[0001] symmetric tilt boundary", "r²SCAN": 3.06, "PBEsol": 3.32, "RPBE": 2.89}], "agreement": {"margin": 0.05, "all methods": {"on_each_member's_sign": {"agree": 5, "disagree": 0}, "on_each_pair's_order": {"agree": 7, "disagree": 0, "too_close_to_tell": 3}}, "PBEsol against r²SCAN": {"on_each_member's_sign": {"agree": 5, "disagree": 0}, "on_each_pair's_order": {"agree": 7, "disagree": 0, "too_close_to_tell": 3}, "mean_difference": 0.23, "mean_absolute_difference_as_percent_of_the_mean_size": 6.9, "mean_absolute_difference_in_changes_between_members_as_percent_of_their_mean_size": 8.1}, "RPBE against r²SCAN": {"on_each_member's_sign": {"agree": 5, "disagree": 0}, "on_each_pair's_order": {"agree": 7, "disagree": 0, "too_close_to_tell": 3}, "mean_difference": -0.224, "mean_absolute_difference_as_percent_of_the_mean_size": 6.7, "mean_absolute_difference_in_changes_between_members_as_percent_of_their_mean_size": 16.3}}}, {"quantity": "segregation energy of the lowest state, in eV (negative where it's bound)", "methods_and_checks": ["r²SCAN forms and saddles in the DFT code, from a learned potential's search, with the other methods as single points on those structures, scaled to their own lattices. They're at 0 K, with one defect in a small periodic cell. Each activation energy counts from the lowest state in its own cell, so a boundary that binds the mover can have a higher one than the crystal and still carry more. H, B, C, N and O were made to travel only as interstitials. This sort missed its lab check, of activation energies in metals. Differences between guests in one metal were off by 0.41 eV, or 148% of their measured size. Differences between metals' self-diffusion were off by 0.50 eV, or 54% of their measured size. Most guests' measurements are of the triple product, which includes segregation, and were compared with the route's top over the guest in the perfect crystal. The median of three of our higher-energy boundaries stood for a polycrystal. Each was taken in its easiest direction, though a real polycrystal needs the harder ones too."], "members": [{"member": "(10-11)[1-210] symmetric tilt boundary", "r²SCAN": -0.31, "PBEsol": -0.33, "RPBE": -0.29}, {"member": "(11-22)[1-100] symmetric tilt boundary", "r²SCAN": -0.53, "PBEsol": -0.56, "RPBE": -0.5}, {"member": "(10-12)[1-210] symmetric tilt boundary", "r²SCAN": -0.37, "PBEsol": -0.42, "RPBE": -0.38}, {"member": "(11-21)[1-100] symmetric tilt boundary", "r²SCAN": -0.57, "PBEsol": -0.59, "RPBE": -0.54}, {"member": "Σ7 (21-30)[0001] symmetric tilt boundary", "r²SCAN": -1.4, "PBEsol": -1.49, "RPBE": -1.35}], "agreement": {"margin": 0.05, "all methods": {"on_each_member's_sign": {"agree": 5, "disagree": 0}, "on_each_pair's_order": {"agree": 9, "disagree": 0, "too_close_to_tell": 1}}, "PBEsol against r²SCAN": {"on_each_member's_sign": {"agree": 5, "disagree": 0}, "on_each_pair's_order": {"agree": 9, "disagree": 0, "too_close_to_tell": 1}, "mean_difference": -0.042, "mean_absolute_difference_as_percent_of_the_mean_size": 6.6, "mean_absolute_difference_in_changes_between_members_as_percent_of_their_mean_size": 7.1}, "RPBE against r²SCAN": {"on_each_member's_sign": {"agree": 5, "disagree": 0}, "on_each_pair's_order": {"agree": 9, "disagree": 0, "too_close_to_tell": 1}, "mean_difference": 0.024, "mean_absolute_difference_as_percent_of_the_mean_size": 4.4, "mean_absolute_difference_in_changes_between_members_as_percent_of_their_mean_size": 5.5}}}, {"quantity": "activation energy in the easiest direction less the perfect crystal's, in eV", "methods_and_checks": ["r²SCAN forms and saddles in the DFT code, from a learned potential's search, with the other methods as single points on those structures, scaled to their own lattices. They're at 0 K, with one defect in a small periodic cell. Each activation energy counts from the lowest state in its own cell, so a boundary that binds the mover can have a higher one than the crystal and still carry more. H, B, C, N and O were made to travel only as interstitials. This sort missed its lab check, of activation energies in metals. Differences between guests in one metal were off by 0.41 eV, or 148% of their measured size. Differences between metals' self-diffusion were off by 0.50 eV, or 54% of their measured size. Most guests' measurements are of the triple product, which includes segregation, and were compared with the route's top over the guest in the perfect crystal. The median of three of our higher-energy boundaries stood for a polycrystal. Each was taken in its easiest direction, though a real polycrystal needs the harder ones too."], "members": [{"member": "(10-11)[1-210] symmetric tilt boundary", "r²SCAN": -1.24, "PBEsol": -1.29, "RPBE": -1.15}, {"member": "(11-22)[1-100] symmetric tilt boundary", "r²SCAN": -1.19, "PBEsol": -1.25, "RPBE": -1.11}, {"member": "(10-12)[1-210] symmetric tilt boundary", "r²SCAN": -1.3, "PBEsol": -1.34, "RPBE": -1.18}, {"member": "(11-21)[1-100] symmetric tilt boundary", "r²SCAN": -1.61, "PBEsol": -1.65, "RPBE": -1.48}, {"member": "Σ7 (21-30)[0001] symmetric tilt boundary", "r²SCAN": -1.67, "PBEsol": -1.69, "RPBE": -1.5}], "agreement": {"margin": 0.05, "all methods": {"on_each_member's_sign": {"agree": 5, "disagree": 0}, "on_each_pair's_order": {"agree": 7, "disagree": 0, "too_close_to_tell": 3}}, "PBEsol against r²SCAN": {"on_each_member's_sign": {"agree": 5, "disagree": 0}, "on_each_pair's_order": {"agree": 7, "disagree": 0, "too_close_to_tell": 3}, "mean_difference": -0.042, "mean_absolute_difference_as_percent_of_the_mean_size": 3.0, "mean_absolute_difference_in_changes_between_members_as_percent_of_their_mean_size": 6.8}, "RPBE against r²SCAN": {"on_each_member's_sign": {"agree": 5, "disagree": 0}, "on_each_pair's_order": {"agree": 7, "disagree": 0, "too_close_to_tell": 3}, "mean_difference": 0.118, "mean_absolute_difference_as_percent_of_the_mean_size": 8.4, "mean_absolute_difference_in_changes_between_members_as_percent_of_their_mean_size": 16.5}}}, {"quantity": "activation energy of that mover's dilute flux in the easiest direction less the perfect crystal's, in eV (with the segregation energy counted)", "methods_and_checks": ["r²SCAN forms and saddles in the DFT code, from a learned potential's search, with the other methods as single points on those structures, scaled to their own lattices. They're at 0 K, with one defect in a small periodic cell. Each activation energy counts from the lowest state in its own cell, so a boundary that binds the mover can have a higher one than the crystal and still carry more. H, B, C, N and O were made to travel only as interstitials. This sort missed its lab check, of activation energies in metals. Differences between guests in one metal were off by 0.41 eV, or 148% of their measured size. Differences between metals' self-diffusion were off by 0.50 eV, or 54% of their measured size. Most guests' measurements are of the triple product, which includes segregation, and were compared with the route's top over the guest in the perfect crystal. The median of three of our higher-energy boundaries stood for a polycrystal. Each was taken in its easiest direction, though a real polycrystal needs the harder ones too."], "members": [{"member": "(10-11)[1-210] symmetric tilt boundary", "r²SCAN": -1.55, "PBEsol": -1.62, "RPBE": -1.44}, {"member": "(11-22)[1-100] symmetric tilt boundary", "r²SCAN": -1.73, "PBEsol": -1.81, "RPBE": -1.61}, {"member": "(10-12)[1-210] symmetric tilt boundary", "r²SCAN": -1.67, "PBEsol": -1.76, "RPBE": -1.56}, {"member": "(11-21)[1-100] symmetric tilt boundary", "r²SCAN": -2.18, "PBEsol": -2.24, "RPBE": -2.02}, {"member": "Σ7 (21-30)[0001] symmetric tilt boundary", "r²SCAN": -3.07, "PBEsol": -3.18, "RPBE": -2.85}], "agreement": {"margin": 0.05, "all methods": {"on_each_member's_sign": {"agree": 5, "disagree": 0}, "on_each_pair's_order": {"agree": 9, "disagree": 0, "too_close_to_tell": 1}}, "PBEsol against r²SCAN": {"on_each_member's_sign": {"agree": 5, "disagree": 0}, "on_each_pair's_order": {"agree": 9, "disagree": 0, "too_close_to_tell": 1}, "mean_difference": -0.082, "mean_absolute_difference_as_percent_of_the_mean_size": 4.0, "mean_absolute_difference_in_changes_between_members_as_percent_of_their_mean_size": 3.4}, "RPBE against r²SCAN": {"on_each_member's_sign": {"agree": 5, "disagree": 0}, "on_each_pair's_order": {"agree": 9, "disagree": 0, "too_close_to_tell": 1}, "mean_difference": 0.144, "mean_absolute_difference_as_percent_of_the_mean_size": 7.1, "mean_absolute_difference_in_changes_between_members_as_percent_of_their_mean_size": 7.6}}}]}